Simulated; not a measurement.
{"formula": "Ta3PdAg", "space_group": "I4mm", "property": "Bader charges", "method": {"name": "r²SCAN, with Bader's analysis of the density", "program": "our DFT code", "known_error": "In our tests on over 100 crystals, our DFT code's and VASP's mean charges of an element differed by 0.01 e in the median, and by about 0.3 e at most, in perchlorates, where our DFT code's match a calculation with all the electrons."}, "notes": ["Sites are numbered by element in the order of the structure's list, and are given only where an element's atoms differ by 0.05 e or more.", "A Bader charge is not an oxidation state: in a salt it's usually smaller, and in an alloy it also counts how the atoms share the space.", "Our own script averages the atoms' charges, and gives any maximum of the density on a bond between two like atoms of a non-metal or metalloid to those atoms.", "Electrons between the atoms, as in an electride, count as an atom's unless the density has a maximum there.", "The values leave out spin–orbit coupling."], "structure": {"cell": {"a": 3.323, "c": 15.481}, "sites": [["Ta", "2a", 0, 0, 0], ["Ta", "2a", 0, 0, 0.2045], ["Ta", "2a", 0, 0, 0.5991], ["Pd", "2a", 0, 0, 0.7969], ["Ag", "2a", 0, 0, 0.3961]], "relaxed_in": "r²SCAN", "starting_structure": "a guess, made by putting other elements into a known structure and scaling its cell"}, "values": {"mean_charges_e": {"Ta": 0.45, "Pd": -0.85, "Ag": -0.52}, "charges_of_unlike_sites_e": {"Ta1": 0.52, "Ta2": 0.74, "Ta3": 0.1}, "mean_basin_volumes_Å3": {"Ta": 16.6, "Pd": 18.1, "Ag": 17.7}}, "ground_state": {"method": "r²SCAN", "program": "our DFT code", "energy_above_hull_meV_per_atom": 79, "magnetic_order": "none"}, "run_times": {"this_property": ["Our DFT code, r²SCAN single point with Bader charges (5 atoms, 1,125 k-points): 23 s on 4 vCPUs (AMD EPYC)."]}}